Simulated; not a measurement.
{"formula": "LaRhIr2", "space_group": "R-3m", "property": "Bader charges", "method": {"name": "r²SCAN, with Bader's analysis of the density", "program": "our DFT code", "known_error": "In our tests on over 100 crystals, our DFT code's and VASP's mean charges of an element differed by 0.01 e in the median, and by about 0.3 e at most, in perchlorates, where our DFT code's match a calculation with all the electrons."}, "notes": ["Sites are numbered by element in the order of the structure's list, and are given only where an element's atoms differ by 0.05 e or more.", "A Bader charge is not an oxidation state: in a salt it's usually smaller, and in an alloy it also counts how the atoms share the space.", "Our own script averages the atoms' charges, and gives any maximum of the density on a bond between two like atoms of a non-metal or metalloid to those atoms.", "Electrons between the atoms, as in an electride, count as an atom's unless the density has a maximum there.", "The values leave out spin–orbit coupling."], "structure": {"cell": {"a": 5.347, "c": 26.685}, "sites": [["La", "3a", 0, 0, 0], ["La", "6c", 0, 0, 0.1392], ["Rh", "3b", 0, 0, 0.5], ["Rh", "6c", 0, 0, 0.3322], ["Ir", "18h", 0.1657, 0.8343, 0.4136]], "relaxed_in": "r²SCAN", "starting_structure": "a guess, made by putting other elements into another crystal's structure, and relaxing or resizing it with learned potentials"}, "values": {"mean_charges_e": {"La": 1.55, "Rh": -0.29, "Ir": -0.63}, "charges_of_unlike_sites_e": {"La1": 1.64, "La2": 1.5, "Rh1": -0.51, "Rh2": -0.19}, "mean_basin_volumes_Å3": {"La": 19.2, "Rh": 16.2, "Ir": 19.0}}, "ground_state": {"method": "r²SCAN", "program": "our DFT code", "energy_above_hull_meV_per_atom": 0, "magnetic_order": "none"}, "run_times": {"this_property": ["Our DFT code, r²SCAN single point with Bader charges (12 atoms, 500 k-points): 51 s on 4 vCPUs (AMD EPYC)."]}}